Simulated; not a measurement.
{"formula": "RaCaGe", "space_group": "P4/nmm", "property": "effective masses", "method": {"name": "r²SCAN without spin–orbit coupling or phonons, as the bare bands' conductivity masses, averaged over each edge's carriers at 300 K", "program": "Our DFT code and BoltzTraP2 26.3.1", "known_error": "In our tests against HSE06 with spin–orbit coupling, r²SCAN's mean masses were 8% off for the electrons of 12 semiconductors and 13% off for the holes of nine, which were mostly too light."}, "notes": ["A carrier's mass is the harmonic mean over directions.", "The distance to the next band is the least at one k-point, among the states within 0.1 eV of the edge.", "Spin–orbit coupling on its heavy atoms can change the masses markedly.", "Spin–orbit coupling splits a degenerate valence top, and can make the holes' density-of-states mass lighter.", "The remaining notes are on the crystal's structure and ground state.", "Nearly all the compounds of Ra from which the hull is built are copies of like elements' compounds, so a missing competing phase is likelier than usual."], "caution": "The crystal's structure or ground state is in some doubt; see the notes after the results.", "structure": {"origin_choice": 2, "cell": {"a": 5.139, "c": 8.11}, "sites": [["Ra", "2c", 0.25, 0.25, 0.3617], ["Ca", "2a", 0.75, 0.25, 0], ["Ge", "2c", 0.25, 0.25, 0.7884]], "relaxed_in": "r²SCAN", "starting_structure": "a guess, made by putting other elements into another crystal's structure, with its cell estimated from like compounds, by learned potentials and a fit to DFT's volumes"}, "values": {"electron_mass_mₑ": 0.22, "electron_masses_by_direction_mₑ": {"in the ab plane": 0.15, "along c": 1.4}, "electron_density_of_states_mass_mₑ": 0.28, "effective_density_of_conduction_states_at_300_K_per_cm3": 3.7e+18, "conduction_bottom_at": "Γ", "distance_to_the_next_conduction_band_eV": 0.62, "hole_mass_mₑ": 1.0, "hole_masses_by_direction_mₑ": {"in the ab plane": 0.8, "along c": 2.6}, "hole_density_of_states_mass_mₑ": 1.9, "effective_density_of_valence_states_at_300_K_per_cm3": 6.6e+19, "valence_top_at": "Γ", "distance_to_the_next_valence_band_eV": 0.0}, "ground_state": {"method": "r²SCAN", "program": "our DFT code", "energy_above_hull_meV_per_atom": 0, "magnetic_order": "none"}, "repeats": [{"of": "a calculation of effective masses", "report": ["Carrier masses, on the structure that our DFT code relaxed, by BoltzTraP2 on VASP's bands in r²SCAN without spin–orbit coupling, whose gap is 0.28 eV. They are averaged over the carriers in all of a band edge's valleys at 300 K, with one relaxation time.", "Electrons, whose edge lies at Γ: 0.16 mₑ in the ab plane and 1.40 along c, with a harmonic mean of 0.22. Their density-of-states mass, with all bands and valleys, is 0.29 mₑ. At the edge's own wavevector, the next band lies 0.62 eV higher. Among the states within 0.1 eV of the edge, that vertical distance is no smaller.", "Holes, whose edge lies at Γ: 0.81 mₑ in the ab plane and 2.72 along c, with a harmonic mean of 1.06. Their density-of-states mass, with all bands and valleys, is 1.97 mₑ. Two bands meet at the edge, to within 5 meV.", "Each run chooses its own uniform k-mesh, which here has 256 points, so part of any difference from another run may be the mesh's."], "run_times": {"this_calculation": ["BoltzTraP2, band interpolation and Boltzmann transport (6 atoms, 5 bands, 556 irreducible k-points): 13 s on 4 vCPUs (AMD EPYC)."]}}], "notes_on_the_results": {"notes": ["Two bands meet at the valence top, to within 5 meV.", "The remaining notes are on the crystal's structure and ground state.", "An estimate puts this formula's other structure higher. It rests on a stored DFT result in our DFT code's r²SCAN+rVV10, shifted by a fit to the scale of our DFT code's r²SCAN. Only the shift depends on a structure that a learned potential relaxed.", "In r²SCAN, a gap as narrow as this crystal's is often half the real one, or less."]}, "run_times": {"this_property": ["Our DFT code, r²SCAN single point with band energies, 3 runs (6 atoms, 100 k-points): from 20 s (bands at 39 k-points) to 48 s (bands at 169 k-points) on 4 vCPUs (Intel Xeon), summing to 1.8 min.", "Our DFT code, r²SCAN single point with band energies, 3 runs (6 atoms, 100 k-points): from 9 s (bands at 245 k-points) to 16 s (bands at 320 k-points) on 16 vCPUs, summing to 35 s.", "BoltzTraP2, band interpolation and Boltzmann transport (6 atoms, 5 bands, 548 irreducible k-points): 16 s on 4 vCPUs (AMD EPYC).", "Together these used 18 vCPU-minutes."]}}